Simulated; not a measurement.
{"formula": "Sr3Si2P4", "space_group": "C2/c", "property": "lattice thermal conductivity", "of": {"temperature_K": 300}, "method": {"name": "the phonons' Boltzmann equation with three-phonon, four-phonon and isotope scattering, and wave-like tunnelling between branches, on forces from r²SCAN+rVV10", "program": "The DFT code, phono3py 4.13 and FourPhonon 1.3, with our own scripts for the force constants", "known_error": "In our test of r²SCAN near 300 K on 44 crystals that are bonded in three dimensions, it lay typically 13% above single crystals' measured values and 50% above polycrystals', and one in ten was off by a factor of 2."}, "notes": ["The crystal is taken as perfectly ordered, and any mixing of its elements on one kind of site, as in a solid solution, would usually lower the conductivity, and greatly if their masses differ widely.", "The conductivity is a mean over directions, for the perfect lattice as it is at 0 K, whether or not that survives to this temperature.", "The force constants were fitted to the forces in 78 randomly displaced supercells, with Born charges found by perturbation theory with r²SCAN.", "The strongest bonds set the cubic forces' share, which says little of a loosely held atom.", "The carriers' medians are weighted by the heat that each mode carries, and that of the free path needn't be the product of the other two. These medians follow whichever modes still carry the heat, so more scattering can raise them.", "Branches are counted from the lowest at each wavevector.", "The phonons' mesh has 378 wavevectors, and a listed mode's share of the heat is that of all its equivalent wavevectors together. The modes nearest Γ also stand for the longer waves that the mesh misses, so their shares, and those of the lowest frequencies, depend on the mesh.", "Tunnelling between branches is in the conductivity, and is left out of the shares of the heat and of the medians.", "An element's sites are numbered in the order in which the structure lists them.", "Wavevectors q are in the reciprocal axes of the conventional cell. After ≡ comes the shortest equivalent one.", "The remaining notes are on the crystal's structure and ground state.", "The gap in r²SCAN+rVV10 is typically 20 to 30% too narrow, by our tests."], "structure": {"cell": {"a": 9.009, "b": 16.35, "c": 7.184, "beta": 122.34}, "sites": [["Sr", "4e", 0, 0.0575, 0.25], ["Sr", "4e", 0, 0.5646, 0.25], ["Sr", "4e", 0, 0.8118, 0.25], ["Si", "8f", 0.1542, 0.32, 0.3462], ["P", "8f", 0.2451, 0.4307, 0.2546], ["P", "8f", 0.2467, 0.1973, 0.2867]], "relaxed_in": "r²SCAN+rVV10", "starting_structure": "a guess, made by putting other elements into another crystal's structure, and relaxing or resizing it with learned potentials"}, "values": {"conductivity_W_per_m_K": 3.7, "conductivity_by_axis_W_per_m_K": {"a": 3.7, "b": 3.4, "c": 3.7}, "principal_conductivities_W_per_m_K": [3.4, 3.5, 4.2], "isotopically_pure_conductivity_W_per_m_K": 3.7, "conductivity_in_100_nm_grains_W_per_m_K": 2.2, "conductivity_by_axis_within_one_100_nm_grain_W_per_m_K": {"a": 2.4, "b": 1.9, "c": 2.0}, "frequency_below_which_heat_is_carried_in_100_nm_grains_cm-1": {"50%": 59, "90%": 144}, "percent_of_heat_by_the_lowest_three_branches_in_100_nm_grains": 61, "lattice_thermal_diffusivity_mm2_per_s": 2.5, "isochoric_heat_capacity_MJ_per_m3_K": 1.48, "heat_carriers": {"median_free_path_nm": 59, "median_speed_km_per_s": 2.8, "median_lifetime_ps": 18, "percent_of_heat_capacity_that_carries_half_the_heat": 0.58}, "frequency_below_which_heat_is_carried_cm-1": {"50%": 46, "90%": 115}, "percent_of_heat_by_frequency_cm-1": {"0 to 20": 13, "20 to 40": 31, "40 to 60": 25, "60 to 80": 10, "80 to 100": 8, "100 to 120": 4, "120 to 140": 3, "140 to 160": 2, "over 160": 4}, "percent_of_heat_by_branch": {"1": 34, "2": 21, "3": 21, "4": 3, "5": 2, "6": 1, "7 to 54": 18}, "modes_that_carry_the_most_heat": [{"branch": 2, "at": "q = (0, 0, 1/9)", "equivalent_wavevectors": 2, "frequency_cm-1": 17, "speed_km_per_s": 2.8, "lifetime_ps": 280, "percent_of_heat": 4.9}, {"branch": 1, "at": "q = (0, 0, 1/9)", "equivalent_wavevectors": 2, "frequency_cm-1": 17, "speed_km_per_s": 2.8, "lifetime_ps": 240, "percent_of_heat": 4.3}, {"branch": 3, "at": "q = (1/7, 0, 0)", "equivalent_wavevectors": 2, "frequency_cm-1": 35, "speed_km_per_s": 5.5, "lifetime_ps": 59, "percent_of_heat": 4.1}, {"branch": 1, "at": "q = (0, 1/3, 0)", "equivalent_wavevectors": 2, "frequency_cm-1": 19, "speed_km_per_s": 2.7, "lifetime_ps": 150, "percent_of_heat": 3.1}, {"branch": 1, "at": "q = (1/7, 1/3, 0)", "equivalent_wavevectors": 4, "frequency_cm-1": 28, "speed_km_per_s": 3.0, "lifetime_ps": 76, "percent_of_heat": 3.1}, {"branch": 3, "at": "q = (1/7, 0, −1/9)", "equivalent_wavevectors": 2, "frequency_cm-1": 32, "speed_km_per_s": 5.3, "lifetime_ps": 46, "percent_of_heat": 2.9}, {"branch": 3, "at": "q = (0, 1/3, 0)", "equivalent_wavevectors": 2, "frequency_cm-1": 38, "speed_km_per_s": 5.4, "lifetime_ps": 30, "percent_of_heat": 2.5}, {"branch": 3, "at": "q = (0, 1/3, 1/9)", "equivalent_wavevectors": 4, "frequency_cm-1": 47, "speed_km_per_s": 4.9, "lifetime_ps": 23, "percent_of_heat": 2.4}], "heat_capacity_weighted_anharmonic_linewidth_percent_of_frequency": 1.2, "cubic_forces_at_classical_thermal_displacements_percent_of_harmonic": 18, "four_phonon_percent_of_heat_carrying_phonons_scattering": 7, "tunnelling_percent_of_conductivity": 4}, "ground_state": {"method": "r²SCAN+rVV10", "program": "dft", "energy_above_hull_meV_per_atom": 0, "magnetic_order": "none"}, "notes_on_the_results": {"notes": ["The direction of the lowest principal value lies along b.", "The conductivity would be 7% higher without four-phonon scattering, and unchanged in the relaxation-time approximation.", "Our own correction for the longest sound waves, which phono3py's mesh samples poorly, gives 16% of the conductivity.", "The grains' walls are taken to scatter every phonon. The conductivity in grains includes 0.16 W/(m K) of tunnelling, which was calculated again with the walls' scattering added to the modes' widths. The values by axis within one grain include tunnelling.", "Tunnelling isn't calculated again for the mean values without four-phonon scattering and with one isotope of each element, but is held at 0.16 W/(m K).", "By the fitted force constants, the lowest optical mode at Γ is 71 cm⁻¹, with 83% of its kinetic energy on Sr (57% on Sr3 and 20% on Sr2) and 14% on P; and the lowest mode of the waves that double the cell, at the zone-boundary point q = (1, 0, 0) ≡ (0, 1, 0), is 50 cm⁻¹, with 72% of its kinetic energy on Sr (60% on Sr3) and 18% on P (13% on P2). A mode can be low because its atoms are heavy, so these shares needn't show which atom is held most loosely.", "A separate calculation of its harmonic spectrum, by frozen waves, found no imaginary mode at its own wavevectors."]}, "run_times": {"this_property": ["Drawing of randomly displaced supercells: 1 s on 4 vCPUs (Intel Xeon).", "r²SCAN+rVV10 single point, 82 runs: from 8 s (54 atoms, 4 k-points) to 50 s (90 atoms, 12 k-points) on 16 vCPUs, summing to 27 min.", "r²SCAN DFPT permittivity and Born charges with their ground state (18 atoms, 63 k-points, further k-points of its own for the field's response): 64 s on 16 vCPUs (AMD EPYC).", "phono3py and FourPhonon, phonon Boltzmann transport with three-phonon scattering and randomly sampled four-phonon processes, after a fit of force constants to given forces (18 atoms, 378 three-phonon q-points): 6.3 min on 16 vCPUs (Intel Xeon).", "Together these used 9.1 vCPU-hours."]}}